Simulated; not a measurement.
{"material": "P-6m2 WN(0001) on I4₁/amd CaCrO₄(100)", "family": "metals on semiconductors and insulators", "design": {"substrate": "CaCrO4", "film": "WN", "fit": 1}, "method": "One abrupt interface between two stoichiometric slabs in vacuum, at 0 K, with the film strained to the substrate. Indices are on the axes of each space group's standard setting. Each crystal was relaxed beforehand in r²SCAN+rVV10 in VASP. The learned potential PET-MAD ranked its faces and endings, and with D3 chose the arrangement, and but for magnetic metals and some other magnets set the film's thinning and inner displacements and each slab's far face, which DFT holds as they are. r²SCAN+rVV10 in our DFT code (PAW, 480 eV, dipole correction) relaxed up to 6 Å on each side of the interface, and the same atoms of each slab alone, for up to three pairs of endings. The values are those of the pair with the highest work of separation less the cost of its two cuts, which is the potential's less what the bare slabs gain in DFT. Band edges are those of the unstrained bulk crystals in HSE06, plus any spin–orbit shift from r²SCAN in VASP, lined up by the atoms' potentials in each slab's middle, and followed to the interface along any field there.", "check_against_measurements": {"summary": "The barriers were compared with published measurements on 249 pairs, whatever face was measured and with a pair's two barriers related by its measured gap, and were 0.45 eV off for electrons and 0.53 for holes (root mean square), with the largest misses on wide gaps. Their differences between two substrates under one metal beat predicting none, though for electrons only narrowly without the gaps of over 5 eV, but those between two metals on one substrate didn't: they were 0.44 eV off against 0.38, though 70% of those measured at 0.2 eV or more had the right sign. The works were compared with those of 62 pairs, mostly from liquid drops on ceramics or glass and then raised by 28% (the median by which the solid metals' calculated surface energies exceed their liquids' measured surface tensions), and were 0.76 J/m² too high on average, most of all on nitrides, SiC and diamond, and their differences were worse than predicting none (1.04 against 0.54 J/m²). The dipole is unchecked. Where two metals' barriers were calculated to differ by 0.65 eV or more, the measured difference was typically a third of that, so a ranking of metals is the calculation's, and may not hold in real contacts. The 25 electron barriers that were calculated at 0.6 eV or less, with 1.5 eV or more for holes, were 0.5 eV too low on average. About a fifth of the library was added after this comparison: most of its magnets, ordered alloys and semimetals, every crystal of over 24 atoms, and those with Pr, Nd or a noble gas. Eleven electron barriers with those metals, seven of them Cr's, were then 0.77 eV off, or 0.43 without Cr on BN, which was 2.2 eV too low. Three more were stopped unfinished.", "properties": {"electron barrier": {"bar": "missed, with an error in a change of substrate of 0.63 eV, against a bar of 0.40 and 1.31 for predicting no change", "least_change_taken_as_resolved": "0.65 eV"}, "hole barrier": {"bar": "missed, with an error in a change of substrate of 0.80 eV, against a bar of 0.40 and 1.71 for predicting no change", "least_change_taken_as_resolved": "0.8 eV"}}, "failed": {"a barrier's change between two metals on one substrate": "an error of 0.44 eV, against a bar of 0.40 and 0.38 for predicting no change", "work of separation": "an error in a change of 1.04 J/m², against a bar of 0.45 and 0.54 for predicting no change"}}, "known_limit": "Against measurements of liquid metals on crystals with a gap, this method's works of separation did worse than predicting no change. They are those of ideal, clean faces, and can be many times the measured ones, above all on diamond, SiC and nitrides. Our DFT code often warns that a k-mesh, which is shifted off Γ, lacks the crystal's symmetry. For 107 bulk crystals with that warning, the HSE06 gaps were within 0.1 eV of VASP's. Its effect on the slabs is untested.", "warnings": ["Nothing tests how far the two crystals would react in time, or whether this interface could be grown. Other faces, endings or oxygen contents can give very different values."], "caution": "Some of these results are doubtful; see the notes after them.", "substrate": {"formula": "CaCrO4", "space_group": "I4_1/amd", "lattice_lengths_A": [7.217, 7.217, 6.256], "face": "(100)", "cells_in_the_ending": 1, "outer_planes_before_relaxing": "O₂, Ca₂Cr₂O₄ at 1.3 Å, O₂ at 2.6 Å", "on_the_relaxed_bare_face": "each element's outermost atom lies at a depth of 0.0 Å for O, 1.2 Å for Cr and 1.3 Å for Ca", "hse06_gap_eV": 3.56, "r2scan_rvv10_gap_without_spin_orbit_coupling_eV": 2.47, "spin_orbit_coupling_included": false, "bare_ionisation_energy_eV": 8.56, "bare_electron_affinity_eV": 5.0}, "film": {"formula": "WN", "space_group": "P-6m2", "lattice_lengths_A": [2.845, 2.845, 2.888], "face": "(0001)", "cells_in_the_ending": 1, "outer_planes_before_relaxing": "W, N at 1.4 Å, W at 2.9 Å", "on_the_relaxed_bare_face": "each element's outermost atom lies at a depth of 0.0 Å for W and 2.7 Å for N", "note": "The lattice lengths are the unstrained crystal's, and the bare levels the strained film's.", "bare_work_function_eV": 4.89}, "fit": "14 cells of WN(0001) on 2 of CaCrO₄(100), with [41-50] along [010], in 90.3 Å² and 232 atoms; the film is strained by −4.0% and −4.1% in the plane and +3.1% along its normal", "values": {"electron_barrier_eV": 0.22, "hole_barrier_eV": 3.34, "work_of_separation_J_per_m2": 2.56, "shortest_distance_across_A": 1.92, "interface_dipole_eV": -0.33}, "standard_errors": {"electron_barrier_eV": 0.2, "hole_barrier_eV": 0.2, "interface_dipole_eV": 0.2}, "definitions": {"electron_barrier_eV": "The substrate's conduction edge less the Fermi level.", "hole_barrier_eV": "The Fermi level less the substrate's valence edge.", "work_of_separation_J_per_m2": "The energy to part the interface into two relaxed slabs, with the film still strained.", "shortest_distance_across_A": "The shortest distance between an atom of the substrate and one of the film.", "interface_dipole_eV": "How far joining raises the film's levels against the substrate's, from where a common vacuum level puts them.", "standard_errors": "Rough allowances for tied endings, a field in a slab, charge in r²SCAN's bands or a semimetal's gap on the k-mesh. They aren't statistical, and leave out the method's own error."}, "search": ["the learned potential PET-MAD, with D3's dispersion, relaxed 32 placings of 2 pairs of endings, and has a work of separation of 2.49 J/m² for this one", "CaCrO₄ ends, before relaxing and in one cell of its face, in O₂, Ca₂Cr₂O₄ at 1.3 Å, O₂ at 2.6 Å", "WN ends, before relaxing and in one cell of its face, in W, N at 1.4 Å, W at 2.9 Å"], "other_endings": [], "bonding": "shortest distance across 1.92 Å (W–O, the film's atom first); contacts within 1.17 times their covalent radii and 0.7 Å of both atoms' shortest: W–O 16.6 per nm² at 1.92–2.15 Å, W–Cr 3.3 per nm² at 2.45–2.61 Å, W–Ca 2.2 per nm² at 3.39–3.73 Å", "structure": {"cell_A": [[0.0, 7.217, 0.0], [-12.512, 0.0, 0.0], [0.0, 0.0, 43.2]], "symbols": "O O Ca Ca Cr Cr O O O O O O O O Ca Ca Cr Cr O O O O O O O O Ca Ca Cr Cr O O O O O O O O Ca Ca Cr Cr O O O O O O O O Ca Ca Cr Cr O O O O O O O O Ca Ca Cr Cr O O O O O O O O Ca Ca Cr Cr O O O O O O O O Ca Ca Cr Cr O O O O O O O O Ca Ca Cr Cr O O O O O O O O Ca Ca Cr Cr O O O O O O N W N W N W N W N W N W N W N W N W N W N W N W N W N W N W N W N W N W N W N W N W N W N W N W N W N W N W N W N W N W N W N W N W N W N W N W N W N W N W N W N W N W N W N W N W N W N W N W N W N W N W N W N W N W N W N W", "substrate_atoms": 120, "positions_from_the_learned_potential_A": [[-4.13, 7.2, 7.24], [-3.68, 3.6, 7.24], [-1.62, 3.6, 8.59], [-6.2, 7.21, 8.59], [-3.1, 7.21, 8.47], [-4.72, 3.6, 8.47], [-2.08, 5.91, 8.43], [-5.74, 4.9, 8.43], [-2.08, 1.29, 8.41], [-5.74, 2.3, 8.42], [-3.75, 3.59, 9.81], [-4.07, 7.21, 9.81], [-1.01, 3.6, 10.82], [-0.55, 0.0, 10.82], [-4.68, 7.22, 12.09], [-3.14, 3.61, 12.1], [-6.26, 3.61, 12.12], [-1.56, 7.22, 12.12], [-5.27, 2.31, 12.13], [-2.55, 1.3, 12.12], [-5.27, 4.91, 12.12], [-2.55, 5.91, 12.12], [-0.55, 7.22, 13.41], [-1.01, 3.61, 13.41], [-4.14, 0.0, 14.4], [-3.68, 3.61, 14.4], [-1.56, 3.61, 15.71], [-6.26, 0.0, 15.71], [-3.13, 0.0, 15.71], [-4.69, 3.61, 15.71], [-2.12, 5.91, 15.71], [-5.7, 4.92, 15.71], [-2.12, 1.31, 15.71], [-5.7, 2.3, 15.71], [-3.68, 3.61, 17.02], [-4.14, 0.0, 17.02], [-1.01, 3.61, 18.01], [-0.55, 0.0, 18.01], [-4.64, 7.21, 19.4], [-3.11, 3.6, 19.17], [-6.22, 3.59, 19.28], [-1.51, 7.2, 19.33], [-5.23, 2.3, 19.2], [-2.54, 1.27, 19.45], [-5.21, 4.88, 19.34], [-2.51, 5.9, 19.32], [-0.42, 7.17, 20.55], [-1.11, 3.52, 20.52], [-4.2, 6.4, 21.67], [-4.15, 3.7, 22.39], [-1.7, 3.27, 22.65], [-6.06, 5.27, 22.31], [-2.85, 6.46, 22.66], [-5.06, 2.38, 22.89], [-1.54, 5.51, 22.39], [-6.54, 2.69, 23.89], [-2.09, 0.9, 22.96], [-5.51, 1.34, 21.77], [-4.27, 1.69, 24.4], [-5.17, 6.2, 24.39], [-10.39, 7.2, 7.24], [-9.94, 3.6, 7.24], [-7.87, 3.6, 8.59], [-12.46, 7.21, 8.59], [-9.36, 7.21, 8.47], [-10.97, 3.6, 8.47], [-8.34, 5.91, 8.43], [-12.0, 4.9, 8.43], [-8.34, 1.29, 8.41], [-11.99, 2.3, 8.42], [-10.01, 3.59, 9.81], [-10.32, 7.21, 9.81], [-7.26, 3.6, 10.82], [-6.81, 0.0, 10.82], [-10.93, 7.22, 12.09], [-9.4, 3.61, 12.1], [-0.01, 3.61, 12.12], [-7.81, 7.22, 12.12], [-11.52, 2.31, 12.13], [-8.81, 1.3, 12.12], [-11.52, 4.91, 12.12], [-8.8, 5.91, 12.12], [-6.81, 7.22, 13.41], [-7.27, 3.61, 13.41], [-10.39, 0.0, 14.4], [-9.94, 3.61, 14.4], [-7.82, 3.61, 15.71], [0.0, 0.0, 15.71], [-9.38, 0.0, 15.71], [-10.95, 3.61, 15.71], [-8.37, 5.91, 15.71], [-11.96, 4.92, 15.71], [-8.37, 1.31, 15.71], [-11.96, 2.3, 15.71], [-9.94, 3.61, 17.02], [-10.39, 0.0, 17.02], [-7.27, 3.61, 18.01], [-6.81, 0.0, 18.01], [-10.98, 7.18, 19.18], [-9.41, 3.51, 19.26], [-0.02, 3.57, 19.3], [-7.85, 7.03, 19.26], [-11.54, 2.27, 19.28], [-8.77, 1.18, 19.59], [-11.51, 4.86, 19.38], [-8.91, 5.8, 19.08], [-6.97, 6.74, 20.66], [-7.11, 3.58, 20.7], [-9.9, 0.02, 22.52], [-9.6, 2.91, 21.72], [-7.87, 1.47, 21.97], [-12.25, 6.97, 22.77], [-9.15, 6.5, 23.84], [-10.94, 3.13, 22.65], [-8.76, 4.79, 23.9], [-11.53, 4.6, 22.4], [-7.53, 0.01, 23.87], [-12.14, 2.05, 22.29], [-10.91, 2.8, 24.46], [-11.83, 5.72, 24.76], [-0.93, 0.55, 35.96], [-0.63, 6.22, 34.77], [-0.93, 0.55, 33.26], [-0.63, 6.22, 31.84], [-0.92, 0.56, 30.37], [-0.62, 6.23, 28.9], [-0.96, 0.57, 27.5], [-0.86, 6.27, 25.99], [-2.72, 2.62, 35.96], [-2.42, 1.07, 34.77], [-2.72, 2.62, 33.26], [-2.42, 1.07, 31.84], [-2.72, 2.62, 30.37], [-2.42, 1.07, 28.88], [-2.74, 2.63, 27.61], [-2.27, 0.95, 24.85], [-1.82, 5.19, 35.96], [-1.53, 3.65, 34.77], [-1.82, 5.19, 33.26], [-1.53, 3.64, 31.84], [-1.82, 5.2, 30.37], [-1.51, 3.67, 28.92], [-1.83, 5.21, 27.57], [-1.65, 3.58, 26.06], [-5.4, 2.1, 35.96], [-5.1, 0.55, 34.77], [-5.4, 2.1, 33.26], [-5.1, 0.55, 31.84], [-5.42, 2.1, 30.38], [-5.13, 0.56, 28.91], [-5.39, 2.08, 27.43], [-4.88, 0.44, 25.94], [-4.51, 4.68, 35.96], [-4.21, 3.13, 34.77], [-4.51, 4.68, 33.26], [-4.21, 3.13, 31.84], [-4.52, 4.68, 30.38], [-4.24, 3.12, 28.93], [-4.49, 4.65, 27.56], [-4.08, 3.04, 25.99], [-3.61, 0.04, 35.96], [-3.31, 5.71, 34.77], [-3.61, 0.04, 33.26], [-3.31, 5.71, 31.84], [-3.62, 0.04, 30.39], [-3.32, 5.72, 28.89], [-3.65, 0.04, 27.62], [-3.25, 5.58, 24.89], [-8.08, 1.59, 35.96], [-7.78, 0.04, 34.77], [-8.08, 1.58, 33.26], [-7.78, 0.04, 31.84], [-8.08, 1.58, 30.36], [-7.79, 0.03, 28.85], [-8.05, 1.59, 27.36], [-7.7, 0.08, 25.86], [-7.19, 4.16, 35.96], [-6.89, 2.62, 34.77], [-7.19, 4.16, 33.26], [-6.89, 2.61, 31.84], [-7.19, 4.15, 30.38], [-6.9, 2.61, 28.83], [-7.17, 4.15, 27.36], [-6.83, 2.66, 25.8], [-6.29, 6.74, 35.96], [-5.99, 5.19, 34.77], [-6.29, 6.74, 33.26], [-6.0, 5.19, 31.84], [-6.31, 6.73, 30.36], [-6.02, 5.17, 28.9], [-6.27, 6.73, 27.44], [-5.76, 5.19, 26.02], [-10.76, 1.07, 35.96], [-10.46, 6.74, 34.77], [-10.76, 1.07, 33.26], [-10.46, 6.74, 31.84], [-10.75, 1.07, 30.36], [-10.43, 6.73, 28.88], [-10.75, 1.07, 27.46], [-10.51, 6.78, 25.95], [-9.87, 3.65, 35.96], [-9.57, 2.1, 34.77], [-9.87, 3.65, 33.26], [-9.57, 2.1, 31.84], [-9.85, 3.64, 30.36], [-9.54, 2.09, 28.88], [-9.85, 3.67, 27.41], [-9.64, 2.14, 25.98], [-8.97, 6.23, 35.96], [-8.68, 4.68, 34.77], [-8.97, 6.22, 33.26], [-8.68, 4.68, 31.84], [-8.97, 6.22, 30.37], [-8.65, 4.68, 28.85], [-8.95, 6.25, 27.37], [-8.63, 4.7, 25.87], [-0.04, 3.13, 35.96], [-12.25, 1.58, 34.77], [-0.04, 3.13, 33.26], [-12.25, 1.58, 31.84], [-0.03, 3.13, 30.36], [-12.23, 1.57, 28.89], [-0.02, 3.14, 27.51], [-12.36, 1.65, 25.97], [-11.66, 5.71, 35.96], [-11.36, 4.16, 34.77], [-11.66, 5.71, 33.26], [-11.36, 4.16, 31.84], [-11.64, 5.71, 30.37], [-11.33, 4.16, 28.91], [-11.65, 5.7, 27.52], [-11.41, 4.15, 26.01]], "relaxed_positions_A": [[-4.13, 7.2, 7.24], [-3.68, 3.6, 7.24], [-1.62, 3.6, 8.59], [-6.2, 7.21, 8.59], [-3.1, 7.21, 8.47], [-4.72, 3.6, 8.47], [-2.08, 5.91, 8.43], [-5.74, 4.9, 8.43], [-2.08, 1.29, 8.41], [-5.74, 2.3, 8.42], [-3.75, 3.59, 9.81], [-4.07, 7.21, 9.81], [-1.01, 3.6, 10.82], [-0.55, 0.0, 10.82], [-4.68, 7.22, 12.09], [-3.14, 3.61, 12.1], [-6.26, 3.61, 12.12], [-1.56, 7.22, 12.12], [-5.27, 2.31, 12.13], [-2.55, 1.3, 12.12], [-5.27, 4.91, 12.12], [-2.55, 5.91, 12.12], [-0.55, 7.22, 13.41], [-1.01, 3.61, 13.41], [-4.14, 0.0, 14.4], [-3.68, 3.61, 14.4], [-1.56, 3.61, 15.71], [-6.26, 0.0, 15.71], [-3.13, 0.0, 15.71], [-4.69, 3.61, 15.71], [-2.12, 5.91, 15.71], [-5.7, 4.92, 15.71], [-2.12, 1.31, 15.71], [-5.7, 2.3, 15.71], [-3.68, 3.61, 17.02], [-4.14, 0.0, 17.02], [-1.01, 3.61, 18.01], [-0.55, 0.0, 18.01], [-4.66, 7.21, 19.42], [-3.1, 3.6, 19.22], [-6.2, 3.6, 19.27], [-1.52, 7.22, 19.33], [-5.2, 2.3, 19.21], [-2.58, 1.27, 19.4], [-5.19, 4.9, 19.28], [-2.48, 5.89, 19.37], [-0.41, 7.27, 20.55], [-1.09, 3.41, 20.52], [-4.19, 6.37, 21.72], [-4.12, 3.7, 22.35], [-1.49, 3.34, 22.69], [-6.18, 5.38, 22.42], [-2.84, 6.49, 22.65], [-5.05, 2.4, 22.83], [-1.57, 5.56, 22.23], [-6.55, 2.68, 23.83], [-2.14, 0.94, 22.92], [-5.5, 1.31, 21.74], [-4.29, 1.71, 24.37], [-5.15, 6.26, 24.39], [-10.39, 7.2, 7.24], [-9.94, 3.6, 7.24], [-7.87, 3.6, 8.59], [-12.46, 7.21, 8.59], [-9.36, 7.21, 8.47], [-10.97, 3.6, 8.47], [-8.34, 5.91, 8.43], [-12.0, 4.9, 8.43], [-8.34, 1.29, 8.41], [-11.99, 2.3, 8.42], [-10.01, 3.59, 9.81], [-10.32, 7.21, 9.81], [-7.26, 3.6, 10.82], [-6.81, 0.0, 10.82], [-10.93, 7.22, 12.09], [-9.4, 3.61, 12.1], [-0.01, 3.61, 12.12], [-7.81, 7.22, 12.12], [-11.52, 2.31, 12.13], [-8.81, 1.3, 12.12], [-11.52, 4.91, 12.12], [-8.8, 5.91, 12.12], [-6.81, 7.22, 13.41], [-7.27, 3.61, 13.41], [-10.39, 0.0, 14.4], [-9.94, 3.61, 14.4], [-7.82, 3.61, 15.71], [0.0, 0.0, 15.71], [-9.38, 0.0, 15.71], [-10.95, 3.61, 15.71], [-8.37, 5.91, 15.71], [-11.96, 4.92, 15.71], [-8.37, 1.31, 15.71], [-11.96, 2.3, 15.71], [-9.94, 3.61, 17.02], [-10.39, 0.0, 17.02], [-7.27, 3.61, 18.01], [-6.81, 0.0, 18.01], [-10.96, 7.17, 19.21], [-9.39, 3.51, 19.27], [-0.0, 3.54, 19.29], [-7.85, 7.02, 19.27], [-11.48, 2.26, 19.24], [-8.76, 1.18, 19.58], [-11.53, 4.85, 19.41], [-8.94, 5.81, 19.1], [-6.98, 6.75, 20.67], [-7.07, 3.6, 20.7], [-9.9, -0.02, 22.49], [-9.62, 2.94, 21.59], [-7.86, 1.5, 21.93], [-12.25, 7.0, 22.75], [-9.11, 6.48, 23.79], [-10.88, 3.25, 22.62], [-8.56, 4.82, 23.85], [-11.6, 4.67, 22.36], [-7.51, 0.03, 23.84], [-12.07, 2.08, 22.55], [-10.5, 3.12, 24.32], [-11.86, 5.71, 24.75], [-0.95, 0.56, 35.99], [-0.65, 6.22, 34.8], [-0.95, 0.55, 33.28], [-0.65, 6.22, 31.86], [-0.91, 0.56, 30.36], [-0.61, 6.22, 28.93], [-0.94, 0.57, 27.57], [-0.87, 6.23, 25.99], [-2.74, 2.62, 35.99], [-2.44, 1.07, 34.8], [-2.74, 2.62, 33.28], [-2.44, 1.07, 31.86], [-2.73, 2.62, 30.36], [-2.43, 1.08, 28.9], [-2.74, 2.63, 27.62], [-2.32, 0.98, 24.83], [-1.84, 5.2, 35.99], [-1.54, 3.65, 34.8], [-1.84, 5.19, 33.28], [-1.54, 3.65, 31.86], [-1.82, 5.2, 30.37], [-1.52, 3.67, 28.94], [-1.84, 5.2, 27.59], [-1.65, 3.56, 26.06], [-5.42, 2.1, 35.99], [-5.12, 0.55, 34.8], [-5.42, 2.1, 33.28], [-5.12, 0.55, 31.86], [-5.43, 2.11, 30.38], [-5.16, 0.57, 28.93], [-5.41, 2.1, 27.41], [-4.86, 0.43, 25.95], [-4.52, 4.68, 35.99], [-4.22, 3.13, 34.8], [-4.52, 4.68, 33.28], [-4.23, 3.13, 31.86], [-4.53, 4.68, 30.35], [-4.26, 3.13, 28.93], [-4.51, 4.66, 27.58], [-4.09, 3.02, 25.98], [-3.63, 0.04, 35.99], [-3.33, 5.71, 34.8], [-3.63, 0.04, 33.28], [-3.33, 5.71, 31.86], [-3.63, 0.04, 30.37], [-3.34, 5.71, 28.9], [-3.67, 0.06, 27.65], [-3.24, 5.58, 24.89], [-8.1, 1.59, 35.99], [-7.8, 0.04, 34.8], [-8.1, 1.59, 33.28], [-7.8, 0.04, 31.86], [-8.08, 1.58, 30.39], [-7.8, 0.04, 28.84], [-8.07, 1.62, 27.3], [-7.71, 0.1, 25.83], [-7.2, 4.16, 35.99], [-6.91, 2.62, 34.8], [-7.2, 4.16, 33.28], [-6.91, 2.62, 31.86], [-7.21, 4.15, 30.37], [-6.93, 2.6, 28.81], [-7.17, 4.16, 27.33], [-6.82, 2.66, 25.76], [-6.31, 6.74, 35.99], [-6.01, 5.19, 34.8], [-6.31, 6.74, 33.28], [-6.01, 5.19, 31.86], [-6.32, 6.72, 30.37], [-6.05, 5.18, 28.9], [-6.28, 6.75, 27.44], [-5.76, 5.2, 26.03], [-10.78, 1.07, 35.99], [-10.48, 6.74, 34.8], [-10.78, 1.07, 33.28], [-10.48, 6.74, 31.86], [-10.73, 1.07, 30.34], [-10.43, 6.73, 28.86], [-10.75, 1.08, 27.42], [-10.5, 6.77, 25.91], [-9.89, 3.65, 35.99], [-9.59, 2.1, 34.8], [-9.89, 3.65, 33.28], [-9.59, 2.1, 31.86], [-9.86, 3.65, 30.37], [-9.53, 2.1, 28.86], [-9.85, 3.66, 27.34], [-9.68, 2.13, 25.9], [-8.99, 6.23, 35.99], [-8.69, 4.68, 34.8], [-8.99, 6.23, 33.28], [-8.69, 4.68, 31.86], [-8.97, 6.22, 30.37], [-8.68, 4.67, 28.84], [-8.96, 6.24, 27.34], [-8.59, 4.7, 25.84], [-0.05, 3.13, 35.99], [-12.27, 1.59, 34.8], [-0.05, 3.13, 33.28], [-12.27, 1.58, 31.86], [-0.02, 3.14, 30.34], [-12.21, 1.58, 28.91], [-0.03, 3.15, 27.49], [-12.5, 1.57, 26.02], [-11.67, 5.71, 35.99], [-11.37, 4.16, 34.8], [-11.67, 5.71, 33.28], [-11.38, 4.16, 31.86], [-11.63, 5.7, 30.36], [-11.31, 4.16, 28.88], [-11.68, 5.7, 27.48], [-11.4, 4.14, 25.97]], "largest_force_eV_per_A": 0.077}, "notes_on_the_results": {"warnings": ["The Fermi level has reached r²SCAN's own conduction band, whose carriers hold it back, so the barriers are less sure. The edges are read just behind the relaxed atoms.", "The joined cell has rearranged, moving an atom of O in CaCrO₄ by 2.6 Å, and another search could end elsewhere.", "The crystals have begun to react or mix, and the values include that. These atoms have lost at least half of their shortest bonds to their own crystal, and are bonded to the other: 2 O of CaCrO₄ (from Cr to W) and 2 W of WN (from N to O).", "Alone, the slab of WN has rearranged, moving an atom of W by 1.3 Å, much as in the joined cell. Its bare levels are that slab's, and the work is measured against it."]}, "run_times": ["structure search with the learned potential PET-MAD and D3 (232 atoms): 863 s on 16 vCPUs (AMD EPYC).", "r²SCAN+rVV10 potentials and edges of a bulk crystal in our DFT code (12 atoms): 6 s on 16 vCPUs (Intel Xeon).", "HSE06 band edges of a bulk crystal in our DFT code (12 atoms): 11 s on 16 vCPUs (Intel Xeon).", "r²SCAN+rVV10 relaxation of a slab in our DFT code, 3 runs (112 to 232 atoms): 128 to 892 s each on 16 vCPUs (Intel Xeon).", "r²SCAN+rVV10 single point of a slab in our DFT code (232 atoms): 521 s on 60 vCPUs (AMD EPYC).", "r²SCAN+rVV10 single point of a slab in our DFT code, 2 runs (112 to 120 atoms): 207 s each on 16 vCPUs (Intel Xeon)."]}